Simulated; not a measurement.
{"formula": "Ca5P3", "space_group": "Pnma", "property": "orbital make-up of the electronic states", "method": {"name": "r²SCAN+rVV10, with Löwdin's projections of the states", "program": "our DFT code", "known_error": "In our tests on 61 crystals, our DFT code and VASP agreed within 0.05 eV on a centre and 1 point on a share nine times in ten, but another choice of orbitals often changes a share by 10 to 60% of itself, and typically moves a centre by 0.1 eV, or by 0.3 for an early metal's d and 0.7 for a metal's p."}, "notes": ["Our DFT code projects the states on free atoms' orbitals, made orthogonal by Löwdin's method, and our own script averages over energy, so counts and shares are approximate.", "A shell's centre is the mean energy of the middle 80% of its filled states, over all its element's atoms, and its marks are the means around their 10% and 90% points. Its count includes its share of the bonds, so a formally empty shell has one too.", "Energies are from the valence-band top, and states are counted down to −17 eV. A shell may have gaps between its marks, so its centre is a mean and needn't be a level. Weight in a distant band can pull a mark far out, and the centre too.", "The shares of the highest filled and the lowest empty state are means over any states that are degenerate with them. Those within 0.3 eV can differ, since a flatter band nearby can outweigh that state.", "The rest of the states lies in shells that aren't named, such as most elements' outer s, or in no orbital, as between the atoms. Most metals' empty p shells aren't projected on, so their neighbours' counts and shares take in part of that weight.", "The empty d shell of Ca is projected on for the shares, and not for the counts.", "The d shell of Ca is wide enough to take in part of the neighbours' states, so its weight in the filled states can be too high.", "The remaining notes are on the crystal's structure and ground state.", "r²SCAN+rVV10 can choose the wrong magnetic order, or give one to a crystal that really has none."], "caution": "The crystal's structure or ground state is in some doubt; see the notes after the results.", "values": {"filled_shells": {"P 3p": {"electrons_per_atom": 4.9, "centre_eV": -2.29, "lower_mark_eV": -3.4, "upper_mark_eV": -1.5}}, "shares_within_0.3_eV_of_the_valence_band_top_percent": {"Ca 3d": 59, "P 3p": 14, "the rest": 28}, "shares_within_0.3_eV_of_the_conduction_band_bottom_percent": {"Ca 3d": 78, "P 3p": 4, "the rest": 18}, "shares_of_the_highest_filled_state_percent": {"Ca 3d": 65, "P 3p": 15, "the rest": 20}, "shares_of_the_lowest_empty_state_percent": {"Ca 3d": 76, "P 3p": 6, "the rest": 18}}, "structure": {"cell": {"a": 11.813, "b": 8.697, "c": 7.673}, "sites": [["Ca", "4c", 0.004, 0.25, 0.0363], ["Ca", "4c", 0.2207, 0.25, 0.3195], ["Ca", "4c", 0.3007, 0.25, 0.8423], ["Ca", "8d", 0.0872, 0.0359, 0.6819], ["P", "4c", 0.4872, 0.25, 0.0735], ["P", "8d", 0.173, 0.5096, 0.051]], "relaxed_in": "r²SCAN+rVV10", "starting_structure": "a guess, made by putting other elements into another crystal's structure, and relaxing or resizing it with learned potentials"}, "ground_state": {"method": "r²SCAN+rVV10", "program": "our DFT code", "energy_above_hull_meV_per_atom": 9, "magnetic_order": "antiferromagnetic"}, "notes_on_the_results": {"notes": ["The remaining notes are on the crystal's structure and ground state.", "The crystal lies 9 meV per atom above another structure of this formula, one built by analogy with a form of Ca₅As₃, in space group P6_3/mcm.", "Each spin is spread over several atoms or lies between them. The spin density's absolute value adds up to 0.95 μB per formula unit, and the moments within atomic spheres, without their signs, to 0.26. The state that counts as parallel spins has a net moment of 1.00 μB per formula unit.", "Where a spin is spread over several atoms, as here, the gap in r²SCAN+rVV10 was typically about half of HSE06's in our tests."]}, "run_times": {"this_property": ["Our DFT code, r²SCAN+rVV10 single point with density of states, 2 runs (64 atoms, 3×3×3 k-mesh, 5×5×5 k-mesh for the density of states, spin-polarised): 17 to 18 min each on 16 vCPUs (Intel Xeon).", "Of these, the runs added for the analysis of the shells (methods run: r²SCAN+rVV10) used 4.5 vCPU-hours.", "Of these, the runs added for the analysis of the band edges (methods run: r²SCAN+rVV10) used 4.7 vCPU-hours.", "A calculation may also rest on runs that weren't added for it."]}}